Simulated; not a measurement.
{"formula": "SrSb2O6", "space_group": "P6_3/mcm", "property": "elastic stiffness", "method": {"name": "r²SCAN, from the stresses under strains of about 1% with the atoms relaxed, at 0 K", "program": "dft", "known_error": "In our tests of r²SCAN on semiconductors and insulators without moments, the bulk modulus was typically 6% from the measured one (167 crystals), and the shear modulus 4%, mostly too high (57)."}, "notes": ["The constants are the independent ones, in Voigt's notation, with x along a and y in the plane of a and b.", "The first three moduli are a polycrystal's, as Hill's means of Reuss's and Voigt's bounds, and they give the sound speeds and the Debye temperature. The hydrostatic bulk modulus is a single crystal's, in the limit of zero pressure. The minimum conductivity is Cahill's estimate of what vibrations alone would carry in the same solid fully disordered, at high temperature, and isn't the crystal's.", "An elastically stable crystal can still have unstable vibrations.", "The values leave out spin–orbit coupling.", "The remaining notes are on the crystal's structure and ground state.", "The gap in r²SCAN is typically 20 to 30% too narrow, by our tests."], "values": {"bulk_modulus_GPa": 102, "shear_modulus_GPa": 45.4, "young_modulus_GPa": 119, "poisson_ratio": 0.31, "elastically_stable": true, "elastic_constants_GPa": {"C11": 230, "C12": 115, "C13": 48.5, "C33": 119, "C44": 30.8}, "density_g_per_cm3": 5.4, "hydrostatic_bulk_modulus_GPa": 93.4, "bulk_modulus_bounds_GPa": [93.4, 112], "shear_modulus_bounds_GPa": [42.4, 48.5], "universal_anisotropy_index": 0.91, "bulk_over_shear_modulus": 2.26, "young_moduli_along_x_y_z_GPa": [168, 168, 105], "linear_compressibilities_along_x_y_z_per_TPa": [1.94, 1.94, 6.82], "longitudinal_sound_speed_km_per_s": 5.5, "transverse_sound_speed_km_per_s": 2.9, "mean_sound_speed_km_per_s": 3.24, "debye_temperature_K": 395, "minimum_lattice_thermal_conductivity_W_per_m_K": 1.1}, "structure": {"cell": {"a": 5.279, "c": 10.892}, "sites": [["Sr", "2a", 0, 0, 0.25], ["Sb", "4d", "1/3", "2/3", 0], ["O", "12k", 0.3763, 0, 0.1016]], "relaxed_in": "r²SCAN", "starting_structure": "a guess, made by putting other elements into another crystal's structure, and relaxing or resizing it with learned potentials"}, "ground_state": {"method": "r²SCAN", "program": "dft", "energy_above_hull_meV_per_atom": 0, "magnetic_order": "none"}, "run_times": {"this_property": ["r²SCAN relaxation in a fixed cell for the elastic constants, 5 runs (18 atoms, 108 k-points): from 6 s (1 step) to 21 s (4 steps) on 16 vCPUs, summing to 69 s."]}}